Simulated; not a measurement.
{"formula": "Sc5GaSb3", "space_group": "Pnma", "property": "magnetic ground state among collinear orders", "method": {"name": "r²SCAN", "program": "dft", "known_error": "On metals with no moment on V to Ni or in an f shell in our tests, it told rightly whether a magnet has a net moment or is an antiferromagnet in 4 of 7, gave moments to 7 of 18 that have no magnetic order, and made weak magnets' moments several times too large. Its competing phases and elements may have used any of our builds. Put on one zero, their energies agreed within 0.13 meV per atom in nine of ten, but about one magnetic run in fifty ended in another state."}, "notes": ["The moments are spins alone, and a site's is that within a sphere whose radius is about 0.4 of its atom's shortest bond.", "A label such as Sc1 counts that element's sites, in the structure's order.", "The values with spin–orbit coupling rest on a further run, with no atom moved and the spins started along c. All the others leave it out.", "The polarisation is averaged over about 0.1 eV."], "caution": "Some of these results are doubtful; see the notes after them.", "values": {"magnetic_order": "ferromagnetic", "kind_of_order_is_decided_in_this_method": false, "net_moment_μB_per_formula_unit": 0.83, "magnetisation_T": 0.047, "site_moments_μB": {"Sc1": 0.14, "Sc2": 0.09, "Sc3": 0.1}, "spin_polarisation_at_fermi_level_percent": 45, "with_spin_orbit": {"net_spin_moment_μB_per_formula_unit": 0.66}, "without_it_on_the_same_k_points": {"net_spin_moment_μB_per_formula_unit": 0.65}, "list_of_orders": [{"order": "parallel spins", "energy_meV_per_magnetic_atom": 0}, {"order": "no moments", "energy_meV_per_magnetic_atom": 1.7}]}, "structure": {"cell": {"a": 7.568, "b": 14.365, "c": 7.585}, "sites": [["Sc", "4c", 0.2262, 0.25, 0.0074], ["Sc", "8d", 0.0648, 0.1153, 0.3191], ["Sc", "8d", 0.1033, 0.6219, 0.1484], ["Ga", "4c", 0.3718, 0.25, 0.3528], ["Sb", "4c", 0.0949, 0.25, 0.6248], ["Sb", "8d", 0.2423, 0.0452, 0.9775]], "relaxed_in": "r²SCAN", "starting_structure": "a guess, made by putting other elements into another crystal's structure, and relaxing or resizing it with learned potentials"}, "ground_state": {"method": "r²SCAN", "program": "dft", "energy_above_hull_meV_per_atom": 0}, "notes_on_the_results": {"notes": ["By their coarse meshes of k-points, the list's energies can be several meV off.", "The magnetic order is undecided, since the lowest states are too close to rank with confidence. One of them has no moments, and the values are for another. DFT often gives a metal weak moments that the real one lacks, so this one's may not be real.", "This is the lowest state found from 12 collinear starts. The list's distances and energies, per Sc, are from rougher runs with fewer k-points, on the structure relaxed from parallel spins. With the full k-points, and relaxed only where that promised a gain, the best other state lies 1.6 meV per Sc higher."]}}